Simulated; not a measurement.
{"series": "Adsorption of the monoaminosilanes on hydroxylated wurtzite ZnO(10-10), with 3.0 terminal OH, 3.0 bridging OH and 3.0 H₂O per nm²", "what_changes": "the amino group", "about": "These values are gathered from the members' own records, and the series may have further members that aren't given here. A pair of members is compared in the methods that have both. The methods disagree on it if two put it in opposite orders, each by more than any stated margin, and it's otherwise too close to tell if one is within that margin. Signs are counted likewise. A percentage is null where the mean size is within the margin. Agreement between methods doesn't show that they're right.", "quantities": [{"quantity": "adsorption energy, in eV", "methods_and_checks": ["Plane-wave PAW DFT, with one adsorbate in a periodic slab's cell. A learned potential proposed the poses, r²SCAN+rVV10 relaxed the best, and the other functionals took its lowest structure, which they relaxed again on metals and left as it was elsewhere, so another form may be lower in them. Each value is for the lowest structure found in which the adsorbate stays whole, counted from the clean slab and the free adsorbate, and is negative for binding. A member that reacted in every start, or in effect in its lowest structure, is missing. Reactions weren't searched for and no barrier was calculated, so a member with no remark on a lower product may be only metastable too. Members can also differ in their cell, as each one's coverage shows, and unlike surfaces in their slab's thickness and in how fully they're ended."], "members": [{"member": "SiH3(NMe2)", "note": "0.7 per nm²; hydrogen-bonded; the search also met a lower product of a reaction, at -0.82 eV in r²SCAN+rVV10; its class is unchecked against measurements", "r²SCAN+rVV10": -0.59, "rev-vdW-DF2": -0.5, "RPBE-D3": -0.57, "HSE06-D3": -0.59, "ωB97M-V": -0.57}, {"member": "SiH3(NiPr2)", "note": "0.7 per nm²; hydrogen-bonded; the search also met a lower product of a reaction, at -1.00 eV in r²SCAN+rVV10; its class is unchecked against measurements", "r²SCAN+rVV10": -0.7, "rev-vdW-DF2": -0.56, "RPBE-D3": -0.66, "HSE06-D3": -0.65, "ωB97M-V": -0.69}, {"member": "SiH3(NSi2H6)", "note": "0.7 per nm²; no bond to the surface; the search also met a lower product of a reaction, at -1.02 eV in r²SCAN+rVV10; its class is unchecked against measurements", "r²SCAN+rVV10": -0.62, "rev-vdW-DF2": -0.49, "RPBE-D3": -0.62, "HSE06-D3": -0.69, "ωB97M-V": -0.65}], "agreement": {"margin": 0.05, "all methods": {"on_each_member's_sign": {"agree": 3, "disagree": 0}, "on_each_pair's_order": {"agree": 1, "disagree": 0, "too_close_to_tell": 2}}, "rev-vdW-DF2 against r²SCAN+rVV10": {"on_each_member's_sign": {"agree": 3, "disagree": 0}, "on_each_pair's_order": {"agree": 2, "disagree": 0, "too_close_to_tell": 1}, "mean_difference": 0.12, "mean_absolute_difference_as_percent_of_the_mean_size": 18.8, "mean_absolute_difference_in_changes_between_members_as_percent_of_their_mean_size": 45.5}, "RPBE-D3 against r²SCAN+rVV10": {"on_each_member's_sign": {"agree": 3, "disagree": 0}, "on_each_pair's_order": {"agree": 1, "disagree": 0, "too_close_to_tell": 2}, "mean_difference": 0.02, "mean_absolute_difference_as_percent_of_the_mean_size": 3.1, "mean_absolute_difference_in_changes_between_members_as_percent_of_their_mean_size": 36.4}, "HSE06-D3 against r²SCAN+rVV10": {"on_each_member's_sign": {"agree": 3, "disagree": 0}, "on_each_pair's_order": {"agree": 1, "disagree": 0, "too_close_to_tell": 2}, "mean_difference": -0.00667, "mean_absolute_difference_as_percent_of_the_mean_size": 6.3, "mean_absolute_difference_in_changes_between_members_as_percent_of_their_mean_size": 109.1}, "ωB97M-V against r²SCAN+rVV10": {"on_each_member's_sign": {"agree": 3, "disagree": 0}, "on_each_pair's_order": {"agree": 1, "disagree": 0, "too_close_to_tell": 2}, "mean_difference": 0.0, "mean_absolute_difference_as_percent_of_the_mean_size": 3.1, "mean_absolute_difference_in_changes_between_members_as_percent_of_their_mean_size": 45.5}}}]}